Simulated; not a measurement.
{"film": "amorphous In₂O₃", "defect": "one added O", "method": "Plane-wave PAW DFT in our DFT code, at the one k-point (¼, ¼, ¼) and at the film's own fixed lattice. r²SCAN found the structures, with the middle of a smooth cutoff at 330 eV in the searches and then at 540 eV. HSE06, DD-PBE0 and HISS are single points at those structures, at 510 eV. DD-PBE0 has 1/ε∞ = 0.243 of exact exchange, by the film's calculated ε∞, and HISS is a double range-separated hybrid. An even number of electrons was relaxed without spin, and then tested for a lower magnetic state in r²SCAN, but in the hybrids only at a peroxide's saddles with a narrow gap. \"HSE06, relaxed\" is no single point, but has each structure converged again in HSE06. At each charge DFT relaxed starting structures about the site. Where a first round of those gave a form of the wanted sort, with an even number of electrons, a learned potential proposed more. The lowest form of that sort was taken, which needn't be the lowest in the cell. Where hops were searched, it then settled, step by step, into any lower minimum that it reaches with its charge kept, either over less than 0.2 eV or, if that minimum is no hop away, by a way no higher than its lowest hop. The film wasn't annealed about it. At −2 the added O is an oxide ion like the rest, and is taken to be the one that is left over when all O are matched to the perfect film's sites by the least movement. At 0 two O are bonded, as a peroxide. The first starts lay within about 3.5 Å of the chosen O, and were followed wherever they relaxed to. The charge −1, which has one hole within 4.2 Å of the added O, was searched from their forms. A single hole counts as trapped if two atoms have at least 0.45 of its spin in r²SCAN, by Hirshfeld's moments. r²SCAN tends to spread a hole, and to distort the film too little about it. It may find none where a hybrid would, and the hybrids' single points may bind one too weakly. That, or a missed form, would make the correlation energy U too low. So a hole was also relaxed in HSE06 directly, with the metals pushed back from one O near the defect, and the spin set there. It began from r²SCAN's lowest minimum, or from the form with no hole, and r²SCAN's starts may include its result. In \"HSE06, relaxed\", levels and comparisons between sites take the lower of the two forms, unless that hole went over 4.2 Å away. Where it's over 0.1 eV the lower, those comparisons leave out the other methods' values that involve this charge, as a film's means always do. They leave out those values in every method where HSE06's hole didn't stay at the defect, and r²SCAN's lies over 0.2 eV above one that spread or went elsewhere. A hop moves the defect by over 1.5 Å, or changes which anions are bonded to each other. It keeps its charge all the way, and in r²SCAN has a barrier back of at least 0.15 eV. Ways on which the charge leaves for a band weren't aimed at, and don't count. An oxide ion often moves by pushing on the next, so any O within 3 Å of it may make that move. But where the spare's own place moves no more than 1.5 Å, it's called a rearrangement, and isn't ranked among the ion's hops. A peroxide's paths were searched without spin, so a lower one on which its two holes part would be missed. A hop's barrier is r²SCAN's highest saddle over the start, with no zero-point energy or correction for images. Where it has several, those within 0.1 eV of that one were tested too, and some lower ones, as where its prefactor is large. So was every saddle at which a peroxide's bond is over 1.6 Å long, or shared with a third O, as the hybrids raise those. Its rate adds the waiting time over any of them that lengthens the wait by a quarter or more in some method. An untested one may still be the slowest. A rate is along that one way, and counts no time in any minimum but the start. A hop's end may fall further. A single hop may be undone, so these aren't the activation energies of diffusion. Rates are from harmonic transition-state theory with quantum modes and no thermal expansion, times Skodje and Truhlar's tunnelling factor for a parabolic barrier. A prefactor is one saddle's rate divided by exp(−barrier/kT), so it includes the zero-point energy, which the barrier leaves out. Every method's rate has r²SCAN's prefactor, in which any other mode within 15 cm⁻¹ of zero counts as 15. A hop is a site's lowest of its sort in r²SCAN, even where the defect would sooner ionise. A site has no value where none of that sort was converged, and may have none where its search suggests a lower one, so those that have one needn't be typical. Nor has it one in a method in which the hop is shallow, with a filled level at its start or a counted saddle over the conduction edge or within 0.3 eV of it. Of a site's hops that end with the same sort of bonds among anions, only the lowest counts, and none does where a lower way was left unjoined. Two sites that lead to one form and hop count once. Each quantity is over the sites that have it in all the methods shown, if there are at least four, and a method that lacks over a fifth of its sites isn't shown. Any groups are by the metals about the defect's anion at the start.", "film's_making": "The film is modelled by 7 cubic, periodic and stoichiometric cells of 180 atoms, with no surface and no hydrogen of their own. A learned potential cooled each from a melt, at 30 K/ps from 1,900 to 700 K, at no pressure. Most compositions were cooled more slowly, but those like this one then tend to crystallise. 5 more of this film's cells were dropped for beginning to crystallise. r²SCAN relaxed the cells to zero pressure, though a cube keeps a shear stress of about 1 GPa, and aged them: it put a vacancy (neutral, and +2) or a proton at each O, or a hydride beside each metal atom, relaxed, undid that and relaxed again, and kept any form that was over 0.04 eV lower with no O–O or metal–metal bond. A wider search can still find lower ones. A sputtered or ALD film isn't made so, and its structure may differ.", "known_errors": {"hops": "At 14 sites of seven such defects in two compositions, r²SCAN's search was repeated with about twice the starts and paths. Two, of F and Cl in an O's place, found lower starts and hadn't ended. Of the others' 14 lowest barriers, eight stayed within 0.05 eV, and six fell, by 3 to 23%, so a lower hop is often missed. Converged again in cells four times as large, in r²SCAN at the lower cutoff, 13 barriers moved by 0.06 eV (root mean square; 4% of their mean), and one of them by about 20%. Another, which moves 26 atoms, didn't converge there. At the same structures, 94 r²SCAN barriers, none of them O₂'s, differed in VASP by 0.05 eV (root mean square; 4% of their mean), and the oxide ion's by 9%. Against the RPA at the same structures, 131 barriers of F, Cl, N₂ and the oxide ion differed by 8% in r²SCAN, 4% in HSE06, 5% in DD-PBE0 and 14% in HISS (root mean squares, over their mean of 1.3 eV). But 31 of a peroxide were on average 5% under the RPA's in r²SCAN, and 28% over it in HSE06, 33% in DD-PBE0 and 55% in HISS. These defects' prefactors weren't tested, and nor was the harmonic approximation."}, "lab_check": {"hops": "We know of no measured barrier or rate that is surely this defect's, so these values are unchecked."}, "density_g/cm³": 6.77, "sites": "14 in 7 cells, each an O that was chosen at random, apart from its cell's others", "of_which_are_in_a_lower_form_of_their_cell,_to_which_the_defect_led,_and_needn't_be_typical": 4, "sites_at_which_a_hop_was_found,_by_charge": {"−2": 14, "0": 14}, "log10 of the rate per second of the lowest hop found at charge −2 (the spare oxide ion moves on), at 100 °C": {"sites": 13, "mean": {"r²SCAN": 2.1, "HSE06": 2.5, "DD-PBE0": 2.5}, "standard_deviation": {"r²SCAN": 4.7, "HSE06": 4.2, "DD-PBE0": 4.2}}, "log10 of the rate per second of the lowest hop found at charge −2 (the spare oxide ion moves on), at 250 °C": {"sites": 13, "mean": {"r²SCAN": 5.2, "HSE06": 5.4, "DD-PBE0": 5.4}, "standard_deviation": {"r²SCAN": 3.4, "HSE06": 3.0, "DD-PBE0": 3.0}}, "log10 of the rate per second of the lowest hop found at charge −2 (the spare oxide ion moves on), at 400 °C": {"sites": 13, "mean": {"r²SCAN": 6.9, "HSE06": 7.1, "DD-PBE0": 7.1}, "standard_deviation": {"r²SCAN": 2.8, "HSE06": 2.3, "DD-PBE0": 2.3}}, "the barrier of the lowest hop found at charge 0 (the O–O bond passes to another pair of O), in eV": {"sites": 13, "mean": {"r²SCAN": 0.96, "HSE06": 1.36, "DD-PBE0": 1.36, "HSE06, relaxed": 1.36}, "standard_deviation": {"r²SCAN": 0.19, "HSE06": 0.18, "DD-PBE0": 0.18, "HSE06, relaxed": 0.18}, "least": {"r²SCAN": 0.55, "HSE06": 1.01, "DD-PBE0": 1.01, "HSE06, relaxed": 1.01}, "most": {"r²SCAN": 1.35, "HSE06": 1.75, "DD-PBE0": 1.75, "HSE06, relaxed": 1.75}, "note": "At 13 of them, in some method and with electrons at the conduction edge, the defect may sooner change its charge."}, "log10 of the rate per second of the lowest hop found at charge 0 (the O–O bond passes to another pair of O), at 100 °C": {"sites": 13, "mean": {"r²SCAN": 0.3, "HSE06": -5.2, "DD-PBE0": -5.2, "HSE06, relaxed": -5.2}, "standard_deviation": {"r²SCAN": 2.6, "HSE06": 2.4, "DD-PBE0": 2.4, "HSE06, relaxed": 2.4}}, "log10 of the rate per second of the lowest hop found at charge 0 (the O–O bond passes to another pair of O), at 250 °C": {"sites": 13, "mean": {"r²SCAN": 3.9, "HSE06": 0.0, "DD-PBE0": 0.0, "HSE06, relaxed": 0.0}, "standard_deviation": {"r²SCAN": 1.8, "HSE06": 1.7, "DD-PBE0": 1.7, "HSE06, relaxed": 1.7}}, "log10 of the rate per second of the lowest hop found at charge 0 (the O–O bond passes to another pair of O), at 400 °C": {"sites": 13, "mean": {"r²SCAN": 5.9, "HSE06": 2.9, "DD-PBE0": 2.9, "HSE06, relaxed": 2.9}, "standard_deviation": {"r²SCAN": 1.4, "HSE06": 1.3, "DD-PBE0": 1.3, "HSE06, relaxed": 1.3}}}